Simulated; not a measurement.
{"material": "A monolayer of GeSe, of SnS's type, at +4% strain along x (with y held), with 180° walls", "series": ["180° walls in a monolayer of GeSe: the strain along x (with y held) changes"], "method": "Plane-wave PAW DFT in VASP, with static nuclei and no spin or spin–orbit coupling, for a free-standing layer. The layer's type of structure is assumed, and it may never have been made in that form. Stripes of the two polarities, with two uncharged walls along the first lattice vector, are relaxed in r²SCAN+rVV10, PBEsol and LDA, each on its own uniform layer's lattice, at 600 eV and 8×1 k-points in the wider cell. The starts aren't shaken, so a wall may be at a minimum or at the top of its barrier to motion, and no reconstruction was searched for. The FFT grids are set by hand, so that compared runs share them, and VASP warns wherever one is under its accurate size.", "definitions": "The layer has two puckered planes, in a rectangular cell of 4 atoms. Its polar shift is the metals' along x (armchair), against the chalcogens that they face across the layer. A wall's energy is half the stripes' over the uniform layer's in the same cell, per length, and is negative if stripes are preferred. It's a lone wall's only where the stripes reach nearly the whole uniform shift. Its width is twice the uniform shift over the steepest gradient between rows, and so can't be much under their spacing.", "known_errors": ["These walls weren't checked against measurements. Their energy follows the depth of the polar well, which differs widely between the methods."], "walls that start on a row with an upper metal, in a period of 6 cells": {"energy_of_a_wall_meV_per_A": {"r²SCAN+rVV10": 203.43, "PBEsol": 58.74, "LDA": 57.02}, "share_of_the_uniform_shift_that_the_stripes_reach": {"r²SCAN+rVV10": 1.07, "PBEsol": 0.86, "LDA": 0.81}, "r²SCAN+rVV10": {"distance_between_walls_A": 11.3, "polar_shift_of_each_row_A": [0.0, 0.625, 0.722, 0.655, 0.722, 0.625, 0.0, -0.625, -0.722, -0.655, -0.722, -0.625], "polar_shift_with_no_walls_A": 0.672}}, "walls that start on a row with an upper metal, in a period of 10 cells": {"energy_of_a_wall_meV_per_A": {"r²SCAN+rVV10": 201.68, "PBEsol": 62.29, "LDA": 61.58}, "width_A": {"r²SCAN+rVV10": 4.2, "PBEsol": 7.1, "LDA": 7.4}, "share_of_the_uniform_shift_that_the_stripes_reach": {"r²SCAN+rVV10": 1.08, "PBEsol": 0.98, "LDA": 0.97}, "r²SCAN+rVV10": {"distance_between_walls_A": 18.9, "polar_shift_of_each_row_A": [0.0, 0.627, 0.727, 0.665, 0.661, 0.67, 0.661, 0.665, 0.727, 0.627, 0.0, -0.627, -0.727, -0.665, -0.661, -0.67, -0.661, -0.665, -0.727, -0.627], "polar_shift_with_no_walls_A": 0.672}}, "walls that start between two rows, in a period of 6 cells": {"energy_of_a_wall_meV_per_A": {"r²SCAN+rVV10": 164.33, "PBEsol": 58.74, "LDA": 57.02}, "share_of_the_uniform_shift_that_the_stripes_reach": {"r²SCAN+rVV10": 1.02, "PBEsol": 0.85, "LDA": 0.79}, "r²SCAN+rVV10": {"distance_between_walls_A": 11.3, "polar_shift_of_each_row_A": [-0.381, 0.381, 0.56, 0.682, 0.682, 0.56, 0.381, -0.381, -0.56, -0.682, -0.682, -0.56], "polar_shift_with_no_walls_A": 0.672}}, "walls that start between two rows, in a period of 10 cells": {"energy_of_a_wall_meV_per_A": {"r²SCAN+rVV10": 160.4, "PBEsol": 62.28, "LDA": 61.58}, "width_A": {"r²SCAN+rVV10": 4.2, "PBEsol": 6.2, "LDA": 6.6}, "share_of_the_uniform_shift_that_the_stripes_reach": {"r²SCAN+rVV10": 1.03, "PBEsol": 0.98, "LDA": 0.97}, "r²SCAN+rVV10": {"distance_between_walls_A": 18.9, "polar_shift_of_each_row_A": [-0.389, 0.389, 0.577, 0.69, 0.656, 0.661, 0.661, 0.656, 0.69, 0.577, 0.389, -0.389, -0.577, -0.69, -0.656, -0.661, -0.661, -0.656, -0.69, -0.577], "polar_shift_with_no_walls_A": 0.672}}, "lower_wall_in_the_wider_stripes": {"r²SCAN+rVV10": "between two rows", "PBEsol": "too close to tell", "LDA": "too close to tell"}, "methods_agree_on_its_energy's_sign": "yes", "r²SCAN+rVV10_structure_of_the_wider_stripes_with_walls_between_two_rows": {"cell_A": [[4.8004, 0.0, 0.0], [0.0, 37.7233, 0.0], [0.0, 0.0, 17.0]], "fractional_positions": {"Ge": "0.8745 0.9931 0.5659; 0.7164 0.0569 0.4341; 0.2390 0.1016 0.5758; 0.7565 0.1522 0.4241; 0.2564 0.2012 0.5765; 0.7573 0.2505 0.4233; 0.2573 0.2995 0.5767; 0.7564 0.3488 0.4235; 0.2565 0.3978 0.5759; 0.7390 0.4484 0.4242; 0.2164 0.4931 0.5659; 0.3745 0.5569 0.4341; 0.8519 0.6016 0.5758; 0.3344 0.6522 0.4241; 0.8345 0.7012 0.5765; 0.3336 0.7505 0.4233; 0.8336 0.7995 0.5767; 0.3345 0.8488 0.4235; 0.8344 0.8978 0.5759; 0.3519 0.9484 0.4242", "Se": "0.6355 0.0544 0.5784; 0.9554 0.9956 0.4216; 0.6127 0.1514 0.5668; 0.1188 0.1019 0.4317; 0.6197 0.2503 0.5670; 0.1198 0.2012 0.4327; 0.6198 0.3488 0.5673; 0.1197 0.2997 0.4330; 0.6188 0.4481 0.5683; 0.1127 0.3986 0.4332; 0.4554 0.5544 0.5784; 0.1355 0.4956 0.4216; 0.4782 0.6514 0.5668; 0.9721 0.6019 0.4317; 0.4713 0.7503 0.5670; 0.9711 0.7012 0.4327; 0.4711 0.8488 0.5673; 0.9713 0.7997 0.4330; 0.4721 0.9481 0.5683; 0.9782 0.8986 0.4332"}}, "run_times": ["r²SCAN+rVV10 relaxation in VASP, 13 runs (4 to 40 atoms): 714 to 10,918 s each on 32 vCPUs (AMD EPYC, Intel Xeon).", "r²SCAN+rVV10 relaxation in VASP, 3 runs (4 atoms): 215 to 532 s each on 16 vCPUs (AMD EPYC).", "PBEsol relaxation in VASP, 3 runs (4 atoms): 107 to 417 s each on 8 vCPUs (AMD EPYC).", "PBEsol relaxation in VASP (4 atoms): 284 s on 16 vCPUs (Intel Xeon).", "PBEsol relaxation in VASP, 9 runs (24 to 40 atoms): 264 to 4,521 s each on 32 vCPUs (AMD EPYC, Intel Xeon).", "LDA relaxation in VASP, 3 runs (4 atoms): 175 to 392 s each on 8 vCPUs (AMD EPYC).", "LDA relaxation in VASP (4 atoms): 274 s on 16 vCPUs (AMD EPYC).", "LDA relaxation in VASP, 8 runs (24 to 40 atoms): 258 to 4,116 s each on 32 vCPUs (AMD EPYC, Intel Xeon)."]}